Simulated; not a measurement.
{"material": "P6₃/mmc Sm(0001) on P-31m CdAs₂O₆(10-11)", "family": "metals on semiconductors and insulators", "design": {"substrate": "CdAs2O6", "film": "Sm", "fit": 1}, "method": "One abrupt interface between two stoichiometric slabs in vacuum, at 0 K, with the film strained to the substrate. Indices are on the axes of each space group's standard setting. Each crystal was relaxed beforehand in r²SCAN+rVV10 in VASP. The learned potential PET-MAD ranked its faces and endings, and with D3 chose the arrangement, and but for magnetic metals and some other magnets set the film's thinning and inner displacements and each slab's far face, which DFT holds as they are. r²SCAN+rVV10 in our DFT code (PAW, 480 eV, dipole correction) relaxed up to 6 Å on each side of the interface, and the same atoms of each slab alone, for up to three pairs of endings. The values are those of the pair with the highest work of separation less the cost of its two cuts, which is the potential's less what the bare slabs gain in DFT. Band edges are those of the unstrained bulk crystals in HSE06, plus any spin–orbit shift from r²SCAN in VASP, lined up by the atoms' potentials in each slab's middle, and followed to the interface along any field there.", "check_against_measurements": {"summary": "The barriers were compared with published measurements on 249 pairs, whatever face was measured and with a pair's two barriers related by its measured gap, and were 0.45 eV off for electrons and 0.53 for holes (root mean square), with the largest misses on wide gaps. Their differences between two substrates under one metal beat predicting none, though for electrons only narrowly without the gaps of over 5 eV, but those between two metals on one substrate didn't: they were 0.44 eV off against 0.38, though 70% of those measured at 0.2 eV or more had the right sign. The works were compared with those of 62 pairs, mostly from liquid drops on ceramics or glass and then raised by 28% (the median by which the solid metals' calculated surface energies exceed their liquids' measured surface tensions), and were 0.76 J/m² too high on average, most of all on nitrides, SiC and diamond, and their differences were worse than predicting none (1.04 against 0.54 J/m²). The dipole is unchecked. Where two metals' barriers were calculated to differ by 0.65 eV or more, the measured difference was typically a third of that, so a ranking of metals is the calculation's, and may not hold in real contacts. The 25 electron barriers that were calculated at 0.6 eV or less, with 1.5 eV or more for holes, were 0.5 eV too low on average. About a fifth of the library was added after this comparison: most of its magnets, ordered alloys and semimetals, every crystal of over 24 atoms, and those with Pr, Nd or a noble gas. Eleven electron barriers with those metals, seven of them Cr's, were then 0.77 eV off, or 0.43 without Cr on BN, which was 2.2 eV too low. Three more were stopped unfinished.", "properties": {"electron barrier": {"bar": "missed, with an error in a change of substrate of 0.63 eV, against a bar of 0.40 and 1.31 for predicting no change", "least_change_taken_as_resolved": "0.65 eV"}, "hole barrier": {"bar": "missed, with an error in a change of substrate of 0.80 eV, against a bar of 0.40 and 1.71 for predicting no change", "least_change_taken_as_resolved": "0.8 eV"}}, "failed": {"a barrier's change between two metals on one substrate": "an error of 0.44 eV, against a bar of 0.40 and 0.38 for predicting no change", "work of separation": "an error in a change of 1.04 J/m², against a bar of 0.45 and 0.54 for predicting no change"}}, "known_limit": "Against measurements of liquid metals on crystals with a gap, this method's works of separation did worse than predicting no change. They are those of ideal, clean faces, and can be many times the measured ones, above all on diamond, SiC and nitrides. Where our DFT code holds a lanthanide's 4f shell in the core, it uses pslibrary's PAW files with an added f projector. That projector was set by agreement with VASP, so a repeat in VASP isn't wholly independent.", "warnings": ["The 4f electrons of Sm are held in the core, as for a trivalent atom, by pslibrary's PAW files with an added f projector that was set by agreement with VASP.", "Nothing tests how far the two crystals would react in time, or whether this interface could be grown. Other faces, endings or oxygen contents can give very different values."], "caution": "Some of these results are doubtful; see the notes after them.", "substrate": {"formula": "CdAs2O6", "space_group": "P-31m", "lattice_lengths_A": [4.844, 4.844, 4.877], "face": "(10-11)", "cells_in_the_ending": 1, "outer_planes_before_relaxing": "O₂, AsO at 0.7 Å, CdO at 1.2 Å, As at 1.6 Å", "on_the_relaxed_bare_face": "each element's outermost atom lies at a depth of 0.0 Å for O, 0.7 Å for As and 1.0 Å for Cd", "hse06_gap_eV": 4.22, "r2scan_rvv10_gap_without_spin_orbit_coupling_eV": 3.05, "spin_orbit_coupling_included": true, "bare_ionisation_energy_eV": 9.31, "bare_electron_affinity_eV": 5.09}, "film": {"formula": "Sm", "space_group": "P6_3/mmc", "lattice_lengths_A": [3.631, 3.631, 11.685], "face": "(0001)", "cells_in_the_ending": 1, "outer_planes_before_relaxing": "Sm, Sm at 2.9 Å", "note": "The lattice lengths are the unstrained crystal's, and the bare levels the strained film's.", "bare_work_function_eV": 3.35}, "fit": "8 cells of Sm(0001) on 3 of CdAs₂O₆(10-11), with [5-1-40] along [1-10-1], in 93.5 Å² and 194 atoms; the film is strained by +2.3% and +0.1% in the plane and −0.7% along its normal", "values": {"electron_barrier_eV": -0.15, "hole_barrier_eV": 4.37, "work_of_separation_J_per_m2": 6.48, "shortest_distance_across_A": 2.15, "interface_dipole_eV": -1.59}, "standard_errors": {"electron_barrier_eV": 0.2, "hole_barrier_eV": 0.2, "interface_dipole_eV": 0.2}, "definitions": {"electron_barrier_eV": "The substrate's conduction edge less the Fermi level.", "hole_barrier_eV": "The Fermi level less the substrate's valence edge.", "work_of_separation_J_per_m2": "The energy to part the interface into two relaxed slabs, with the film still strained.", "shortest_distance_across_A": "The shortest distance between an atom of the substrate and one of the film.", "interface_dipole_eV": "How far joining raises the film's levels against the substrate's, from where a common vacuum level puts them.", "standard_errors": "Rough allowances for tied endings, a field in a slab, charge in r²SCAN's bands or a semimetal's gap on the k-mesh. They aren't statistical, and leave out the method's own error."}, "search": ["the learned potential PET-MAD, with D3's dispersion, relaxed 32 placings, and has a work of separation of 6.26 J/m² for this one", "CdAs₂O₆ ends, before relaxing and in one cell of its face, in O₂, AsO at 0.7 Å, CdO at 1.2 Å, As at 1.6 Å", "Sm ends, before relaxing and in one cell of its face, in Sm, Sm at 2.9 Å", "the potential has no spin, and was given Y in place of Sm"], "other_endings": [], "bonding": "shortest distance across 2.15 Å (Sm–O, the film's atom first); contacts within 1.17 times their covalent radii and 0.7 Å of both atoms' shortest: Sm–O 32.1 per nm² at 2.15–2.56 Å, Sm–As 3.2 per nm² at 2.80–2.95 Å", "structure": {"cell_A": [[-7.266, -6.433, 0.0], [7.266, -6.433, 0.0], [0.0, 0.0, 43.2]], "symbols": "O O As O Cd O As O O O O As O Cd O As O O O O As O Cd O As O O O O As O Cd O As O O O O As O Cd O As O O O O As O Cd O As O O O O As O Cd O As O O O O As O Cd O As O O O O As O Cd O As O O O O As O Cd O As O O O O As O Cd O As O O O O As O Cd O As O O O O As O Cd O As O O O O As O Cd O As O O O O As O Cd O As O O O O As O Cd O As O O O O As O Cd O As O O O O As O Cd O As O O Sm Sm Sm Sm Sm Sm Sm Sm Sm Sm Sm Sm Sm Sm Sm Sm Sm Sm Sm Sm Sm Sm Sm Sm Sm Sm Sm Sm Sm Sm Sm Sm", "substrate_atoms": 162, "positions_from_the_learned_potential_A": [[0.94, -3.65, 7.1], [1.93, -6.12, 7.11], [-2.52, -4.62, 7.78], [-1.55, -3.0, 7.76], [5.0, -7.2, 8.1], [-0.89, -5.17, 8.41], [-0.02, -3.55, 8.6], [0.61, -1.85, 9.01], [1.47, -4.46, 9.32], [5.75, -7.28, 10.23], [-0.65, -3.39, 10.33], [0.0, -1.74, 10.75], [3.33, -6.6, 11.04], [-2.4, -4.5, 11.35], [3.93, -8.84, 11.56], [4.84, -7.27, 11.83], [0.6, -5.58, 12.22], [-0.91, -1.73, 12.36], [-1.51, -4.56, 13.41], [4.24, -7.13, 13.55], [-0.0, -5.45, 13.94], [0.91, -3.87, 14.2], [-0.0, -1.77, 14.47], [1.51, -6.11, 14.75], [-2.42, -4.53, 15.0], [-1.82, -2.85, 15.4], [-0.91, -5.43, 15.54], [3.33, -8.25, 16.59], [-3.02, -4.4, 16.73], [-2.42, -2.71, 17.12], [5.75, -7.57, 17.38], [-0.0, -5.47, 17.65], [-0.91, -3.37, 17.93], [0.0, -1.8, 18.18], [3.02, -6.54, 18.58], [3.93, -9.12, 18.72], [0.91, -5.52, 19.77], [-0.6, -1.7, 19.94], [-2.42, -6.43, 20.28], [-1.51, -4.85, 20.58], [-2.46, -2.77, 20.78], [3.95, -7.08, 21.07], [0.03, -5.51, 21.33], [0.59, -3.85, 21.91], [1.52, -6.41, 21.9], [-1.79, -3.16, 23.32], [-0.62, -5.55, 23.05], [-0.08, -3.82, 23.7], [3.24, -8.2, 23.91], [-2.48, -6.57, 23.79], [1.98, -4.24, 24.51], [4.85, -8.32, 24.45], [6.1, -6.47, 26.97], [0.39, -3.01, 26.52], [-1.49, -10.08, 7.1], [6.78, -6.12, 7.11], [2.32, -4.62, 7.78], [3.29, -3.0, 7.76], [-4.68, -7.2, 8.1], [3.96, -5.17, 8.41], [-2.44, -9.98, 8.6], [-1.81, -8.29, 9.01], [-0.95, -10.89, 9.32], [-3.93, -7.28, 10.23], [-3.07, -9.82, 10.33], [-2.42, -8.17, 10.75], [-6.36, -6.6, 11.04], [2.44, -4.5, 11.35], [1.51, -2.41, 11.56], [-4.85, -7.27, 11.83], [5.45, -5.58, 12.22], [-3.33, -8.16, 12.36], [3.33, -4.56, 13.41], [-5.45, -7.13, 13.55], [4.84, -5.45, 13.94], [-1.51, -10.31, 14.2], [-2.42, -8.21, 14.47], [6.36, -6.11, 14.75], [2.42, -4.53, 15.0], [3.02, -2.85, 15.4], [3.93, -5.43, 15.54], [0.91, -1.82, 16.59], [1.82, -4.4, 16.73], [2.42, -2.71, 17.12], [-3.93, -7.57, 17.38], [4.84, -5.47, 17.65], [-3.33, -9.8, 17.93], [-2.42, -8.23, 18.18], [-6.66, -6.54, 18.58], [1.51, -2.69, 18.72], [5.75, -5.52, 19.77], [-3.03, -8.09, 19.94], [2.43, -6.44, 20.29], [3.34, -4.83, 20.54], [2.41, -2.78, 20.78], [-5.75, -7.14, 21.07], [4.83, -5.52, 21.35], [-1.54, -10.28, 21.9], [6.3, -6.47, 21.88], [-3.72, -9.16, 22.92], [4.22, -5.33, 23.05], [-2.21, -10.26, 23.52], [0.9, -1.96, 23.74], [1.03, -7.24, 23.93], [-1.08, -11.2, 24.55], [2.48, -2.44, 24.34], [-4.84, -6.5, 26.56], [3.98, -3.66, 26.93], [-3.91, -3.65, 7.1], [-2.91, -6.12, 7.11], [-0.1, -11.05, 7.78], [0.87, -9.43, 7.76], [0.16, -7.2, 8.1], [-5.73, -5.17, 8.41], [2.4, -9.98, 8.6], [3.03, -8.29, 9.01], [-3.37, -4.46, 9.32], [0.91, -7.28, 10.23], [1.77, -9.82, 10.33], [2.43, -8.17, 10.75], [-1.51, -6.6, 11.04], [0.02, -10.93, 11.35], [-0.91, -8.84, 11.56], [-0.0, -7.27, 11.83], [-4.24, -5.58, 12.22], [1.51, -8.16, 12.36], [0.91, -10.99, 13.41], [-0.6, -7.13, 13.55], [-4.84, -5.45, 13.94], [-3.93, -3.87, 14.2], [2.42, -8.21, 14.47], [-3.33, -6.11, 14.75], [0.0, -10.97, 15.0], [0.6, -9.28, 15.4], [-5.75, -5.43, 15.54], [-1.51, -8.25, 16.59], [-0.6, -10.83, 16.73], [-0.0, -9.14, 17.12], [0.91, -7.57, 17.38], [-4.84, -5.47, 17.65], [1.51, -9.8, 17.93], [2.42, -8.23, 18.18], [-1.82, -6.54, 18.58], [-0.91, -9.12, 18.72], [-3.93, -5.52, 19.77], [1.82, -8.12, 19.93], [-0.0, -0.01, 20.28], [0.92, -11.32, 20.59], [0.11, -9.19, 20.79], [-0.87, -7.09, 21.05], [-4.85, -5.56, 21.36], [-4.2, -3.89, 21.88], [-3.31, -6.41, 21.86], [0.94, -9.23, 23.08], [-5.49, -5.5, 23.06], [2.3, -10.16, 23.55], [-1.98, -8.96, 24.68], [0.0, -0.06, 23.81], [-2.76, -2.9, 26.21], [-0.87, -6.35, 25.94], [2.48, -6.73, 26.85], [0.83, -9.87, 26.75], [-2.87, -9.58, 36.1], [-2.86, -7.47, 33.34], [-1.07, -8.55, 30.55], [-3.14, -7.91, 26.63], [2.58, -6.36, 36.1], [2.59, -4.26, 33.34], [4.39, -5.33, 30.57], [2.1, -4.6, 26.66], [0.77, -9.58, 36.1], [0.77, -7.47, 33.34], [2.65, -8.61, 30.55], [0.81, -7.88, 27.54], [6.22, -6.36, 36.1], [-1.05, -10.69, 33.34], [0.79, -11.72, 30.43], [-1.19, -10.77, 26.68], [-2.87, -3.15, 36.1], [4.4, -7.47, 33.34], [-1.04, -2.14, 30.55], [4.32, -7.51, 27.55], [-4.68, -6.36, 36.1], [-4.68, -4.26, 33.34], [-2.89, -5.34, 30.44], [-4.56, -4.38, 26.65], [0.77, -3.15, 36.1], [0.77, -1.04, 33.34], [-4.76, -8.56, 30.48], [0.67, -1.07, 27.35], [-1.05, -6.36, 36.1], [-1.05, -4.26, 33.34], [0.73, -5.39, 30.51], [-1.2, -4.01, 27.43]], "relaxed_positions_A": [[0.94, -3.65, 7.1], [1.93, -6.12, 7.11], [-2.52, -4.62, 7.78], [-1.55, -3.0, 7.76], [5.0, -7.2, 8.1], [-0.89, -5.17, 8.41], [-0.02, -3.55, 8.6], [0.61, -1.85, 9.01], [1.47, -4.46, 9.32], [5.75, -7.28, 10.23], [-0.65, -3.39, 10.33], [0.0, -1.74, 10.75], [3.33, -6.6, 11.04], [-2.4, -4.5, 11.35], [3.93, -8.84, 11.56], [4.84, -7.27, 11.83], [0.6, -5.58, 12.22], [-0.91, -1.73, 12.36], [-1.51, -4.56, 13.41], [4.24, -7.13, 13.55], [0.0, -5.45, 13.94], [0.91, -3.87, 14.2], [0.0, -1.77, 14.47], [1.51, -6.11, 14.75], [-2.42, -4.53, 15.0], [-1.82, -2.85, 15.4], [-0.91, -5.43, 15.54], [3.33, -8.25, 16.59], [-3.02, -4.4, 16.73], [-2.42, -2.71, 17.12], [5.75, -7.57, 17.38], [0.0, -5.47, 17.65], [-0.91, -3.37, 17.93], [0.0, -1.8, 18.18], [3.02, -6.54, 18.58], [3.93, -9.12, 18.72], [0.91, -5.52, 19.77], [-0.61, -1.67, 19.91], [-2.42, -6.43, 20.29], [-1.52, -4.84, 20.58], [-2.4, -2.74, 20.8], [3.93, -7.07, 21.14], [-0.01, -5.52, 21.34], [0.58, -3.83, 21.91], [1.52, -6.36, 21.9], [-1.64, -3.07, 23.44], [-0.64, -5.54, 23.03], [0.02, -3.94, 23.67], [3.65, -8.19, 25.03], [-2.67, -5.99, 23.99], [2.84, -3.84, 25.21], [5.34, -8.19, 24.7], [6.89, -6.23, 26.74], [1.37, -2.89, 27.9], [-1.49, -10.08, 7.1], [6.78, -6.12, 7.11], [2.32, -4.62, 7.78], [3.29, -3.0, 7.76], [-4.68, -7.2, 8.1], [3.96, -5.17, 8.41], [-2.44, -9.98, 8.6], [-1.81, -8.29, 9.01], [-0.95, -10.89, 9.32], [-3.93, -7.28, 10.23], [-3.07, -9.82, 10.33], [-2.42, -8.17, 10.75], [-6.36, -6.6, 11.04], [2.44, -4.5, 11.35], [1.51, -2.41, 11.56], [-4.85, -7.27, 11.83], [5.45, -5.58, 12.22], [-3.33, -8.16, 12.36], [3.33, -4.56, 13.41], [-5.45, -7.13, 13.55], [4.84, -5.45, 13.94], [-1.51, -10.31, 14.2], [-2.42, -8.21, 14.47], [6.36, -6.11, 14.75], [2.42, -4.53, 15.0], [3.02, -2.85, 15.4], [3.93, -5.43, 15.54], [0.91, -1.82, 16.59], [1.82, -4.4, 16.73], [2.42, -2.71, 17.12], [-3.93, -7.57, 17.38], [4.84, -5.47, 17.65], [-3.33, -9.8, 17.93], [-2.42, -8.23, 18.18], [-6.66, -6.54, 18.58], [1.51, -2.69, 18.72], [5.75, -5.52, 19.77], [-3.04, -8.1, 19.92], [2.44, -6.4, 20.3], [3.36, -4.81, 20.56], [2.43, -2.75, 20.93], [-5.77, -7.08, 21.1], [4.84, -5.48, 21.41], [-1.65, -10.23, 21.89], [6.34, -6.44, 21.88], [-3.67, -9.08, 23.08], [4.15, -5.3, 23.08], [-2.24, -10.2, 23.59], [1.18, -1.92, 24.05], [1.67, -7.03, 24.06], [-1.02, -11.2, 24.39], [2.79, -2.18, 24.66], [-3.81, -5.99, 27.5], [4.88, -3.1, 27.66], [-3.91, -3.65, 7.1], [-2.91, -6.12, 7.11], [-0.1, -11.05, 7.78], [0.87, -9.43, 7.76], [0.16, -7.2, 8.1], [-5.73, -5.17, 8.41], [2.4, -9.98, 8.6], [3.03, -8.29, 9.01], [-3.37, -4.46, 9.32], [0.91, -7.28, 10.23], [1.77, -9.82, 10.33], [2.43, -8.17, 10.75], [-1.51, -6.6, 11.04], [0.02, -10.93, 11.35], [-0.91, -8.84, 11.56], [-0.0, -7.27, 11.83], [-4.24, -5.58, 12.22], [1.51, -8.16, 12.36], [0.91, -10.99, 13.41], [-0.6, -7.13, 13.55], [-4.84, -5.45, 13.94], [-3.93, -3.87, 14.2], [2.42, -8.21, 14.47], [-3.33, -6.11, 14.75], [0.0, -10.97, 15.0], [0.6, -9.28, 15.4], [-5.75, -5.43, 15.54], [-1.51, -8.25, 16.59], [-0.6, -10.83, 16.73], [0.0, -9.14, 17.12], [0.91, -7.57, 17.38], [-4.84, -5.47, 17.65], [1.51, -9.8, 17.93], [2.42, -8.23, 18.18], [-1.82, -6.54, 18.58], [-0.91, -9.12, 18.72], [-3.93, -5.52, 19.77], [1.83, -8.09, 19.92], [-0.02, 0.02, 20.28], [0.91, -11.27, 20.54], [0.07, -9.15, 20.86], [-0.9, -7.09, 21.05], [-4.85, -5.51, 21.31], [-4.17, -3.83, 21.76], [-3.35, -6.4, 21.88], [1.06, -9.01, 23.02], [-5.52, -5.32, 23.02], [2.33, -10.07, 23.41], [-1.8, -8.97, 24.83], [0.1, -0.08, 23.87], [-1.56, -2.77, 26.17], [0.4, -6.23, 26.18], [3.34, -6.44, 28.23], [1.49, -9.8, 26.61], [-3.91, -10.34, 36.33], [-3.91, -8.23, 33.57], [-2.04, -9.32, 29.96], [-2.24, -7.44, 26.65], [1.54, -7.12, 36.33], [1.54, -5.02, 33.57], [3.34, -6.05, 30.58], [2.92, -4.41, 27.35], [-0.28, -10.34, 36.33], [-0.27, -8.23, 33.57], [1.44, -9.28, 31.0], [1.66, -7.96, 27.98], [5.17, -7.12, 36.33], [-2.09, -11.45, 33.57], [-0.11, -12.57, 30.74], [-0.59, -10.45, 26.45], [-3.91, -3.91, 36.33], [3.36, -8.23, 33.57], [-2.02, -2.74, 30.82], [5.25, -7.37, 27.77], [-5.73, -7.12, 36.33], [-5.72, -5.02, 33.57], [-3.68, -5.73, 29.9], [-3.74, -3.99, 26.27], [-0.28, -3.91, 36.33], [-0.27, -1.8, 33.57], [-5.76, -9.22, 30.36], [1.49, -0.72, 27.42], [-2.09, -7.12, 36.33], [-2.09, -5.02, 33.57], [-0.22, -6.19, 30.75], [-0.54, -4.1, 27.83]], "largest_force_eV_per_A": 0.107}, "notes_on_the_results": {"warnings": ["The Fermi level has reached r²SCAN's own conduction band, whose carriers hold it back, so the barriers are less sure. The edges are read just behind the relaxed atoms.", "A negative barrier's size isn't reliable, since the edges were corrected after the charge had settled, and the k-mesh misses the band's extremum. It means that there is little or no barrier, and that the other is about the gap.", "The joined cell has rearranged, moving an atom of O in CdAs₂O₆ by 4.4 Å and an atom of Sm in Sm by 2.7 Å, and another search could end elsewhere.", "The crystals have begun to react or mix, and the values include that. These atoms have lost at least half of their shortest bonds to their own crystal, and are bonded to the other: 11 O of CdAs₂O₆ (from As to Sm), 1 Cd of CdAs₂O₆ (from O to Sm) and 2 As of CdAs₂O₆ (from O to Sm).", "In the joined cell, through much of the slab of Sm, some distances between neighbours have changed by about 0.6 Å beyond any strain, so it may no longer have the structure that is named."]}, "run_times": ["structure search with the learned potential PET-MAD and D3 (194 atoms): 817 s on 16 vCPUs (AMD EPYC).", "r²SCAN+rVV10 potentials and edges of a bulk crystal in our DFT code (9 atoms): 6 s on 16 vCPUs (AMD EPYC).", "HSE06 band edges of a bulk crystal in our DFT code (9 atoms): 12 s on 16 vCPUs (AMD EPYC).", "r²SCAN+rVV10 relaxation of a slab in our DFT code, 3 runs (162 to 194 atoms): 396 to 2,232 s each on 16 vCPUs (AMD EPYC).", "r²SCAN+rVV10 single point of a slab in our DFT code (194 atoms): 242 s on 60 vCPUs (Intel Xeon).", "r²SCAN+rVV10 single point of a slab in our DFT code (162 atoms): 240 s on 16 vCPUs (AMD EPYC).", "r²SCAN+rVV10 relaxation of a slab in our DFT code (32 atoms): 114 s on 16 vCPUs (AMD EPYC).", "r²SCAN+rVV10 single point of a slab in our DFT code (32 atoms): 217 s on 16 vCPUs (Intel Xeon)."]}